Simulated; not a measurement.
{"material": "P4₂/mnm ZnF₂(110) on F-43m GaSb(110)", "family": "junctions of semiconductors and insulators", "design": {"substrate": "GaSb", "film": "ZnF2", "fit": 1}, "method": "One abrupt interface between two stoichiometric slabs in vacuum, at 0 K, with the film strained to the substrate. Indices are on the axes of each space group's standard setting. Each crystal was relaxed beforehand in r²SCAN+rVV10 in VASP. The learned potential PET-MAD ranked its faces and endings, and with D3 chose the arrangement, and but for magnetic metals and some other magnets set the film's thinning and inner displacements and each slab's far face, which DFT holds as they are. r²SCAN+rVV10 in our DFT code (PAW, 480 eV, dipole correction) relaxed up to 6 Å on each side of the interface, and the same atoms of each slab alone, for up to three pairs of endings. The values are those of the pair with the highest work of separation less the cost of its two cuts, which is the potential's less what the bare slabs gain in DFT. Band edges are those of the unstrained bulk crystals in HSE06, plus any spin–orbit shift from r²SCAN in VASP, lined up by the atoms' potentials in each slab's middle, and followed to the interface along any field there.", "check_against_measurements": {"summary": "The valence offsets were compared with published measurements on 103 pairs, whatever face was measured, and the conduction offsets on 40, many of them derived from measured gaps. They were 0.91 and 0.93 eV off (root mean square). Half of the valence offsets were within 0.38 eV, but 19 missed by over 1 eV, and the worst by 3.9 eV. Sorted afterwards, those with a face that is said to be made neutral by a partly filled plane, or with a warning of a field, did no better than predicting no change, and those with a gap of over 6 eV were about 1.2 eV off. The work and the dipole are unchecked. About a fifth of the library was added after this comparison: most of its magnets, ordered alloys and semimetals, every crystal of over 24 atoms, and those with Pr, Nd or a noble gas.", "properties": {"valence offset": {"bar": "missed, with a mean error in a change of 0.92 eV, against a bar of 0.35 and 1.76 for predicting no change", "least_change_taken_as_resolved": "0.95 eV"}, "conduction offset": {"bar": "missed, with a mean error in a change of 0.70 eV, against a bar of 0.35 and 1.42 for predicting no change", "least_change_taken_as_resolved": "0.95 eV"}}}, "known_limit": "Our DFT code often warns that a k-mesh, which is shifted off Γ, lacks the crystal's symmetry. For 107 bulk crystals with that warning, the HSE06 gaps were within 0.1 eV of VASP's. Its effect on the slabs is untested.", "warnings": ["Nothing tests how far the two crystals would react in time, or whether this interface could be grown. Other faces, endings or oxygen contents can give very different values."], "substrate": {"formula": "GaSb", "space_group": "F-43m", "lattice_lengths_A": [6.11, 6.11, 6.11], "face": "(110)", "cells_in_the_ending": 1, "outer_planes_before_relaxing": "GaSb, GaSb at 2.2 Å", "on_the_relaxed_bare_face": "each element's outermost atom lies at a depth of 0.0 Å for Sb and 0.8 Å for Ga", "hse06_gap_eV": 0.61, "r2scan_rvv10_gap_without_spin_orbit_coupling_eV": 0.49, "spin_orbit_coupling_included": true, "bare_ionisation_energy_eV": 4.57, "bare_electron_affinity_eV": 3.95}, "film": {"formula": "ZnF2", "space_group": "P4_2/mnm", "lattice_lengths_A": [4.683, 4.683, 3.132], "face": "(110)", "cells_in_the_ending": 1, "outer_planes_before_relaxing": "F, Zn₂F₂ at 1.3 Å, F at 2.6 Å", "on_the_relaxed_bare_face": "each element's outermost atom lies at a depth of 0.0 Å for F and 1.2 Å for Zn", "note": "The lattice lengths are the unstrained crystal's, and the bare levels the strained film's.", "hse06_gap_eV": 6.15, "r2scan_rvv10_gap_without_spin_orbit_coupling_eV": 4.2, "spin_orbit_coupling_included": true, "bare_ionisation_energy_eV": 10.58, "bare_electron_affinity_eV": 4.42}, "fit": "4 cells of ZnF₂(110) on 3 of GaSb(110), with [001] along [001], in 79.2 Å² and 210 atoms; the film is strained by −2.1% and −2.5% in the plane and +1.8% along its normal", "values": {"valence_offset_eV": -5.29, "conduction_offset_eV": 0.25, "work_of_separation_J_per_m2": 0.35, "shortest_distance_across_A": 2.1, "interface_dipole_eV": 0.72, "alignment": "straddling (type I), with the lower conduction edge in GaSb and the higher valence edge in GaSb"}, "standard_errors": {}, "definitions": {"valence_offset_eV": "The film's valence edge less the substrate's.", "conduction_offset_eV": "The film's conduction edge less the substrate's.", "work_of_separation_J_per_m2": "The energy to part the interface into two relaxed slabs, with the film still strained.", "shortest_distance_across_A": "The shortest distance between an atom of the substrate and one of the film.", "interface_dipole_eV": "How far joining raises the film's levels against the substrate's, from where a common vacuum level puts them."}, "search": ["the learned potential PET-MAD, with D3's dispersion, relaxed 32 placings, and has a work of separation of 0.44 J/m² for this one", "GaSb ends, before relaxing and in one cell of its face, in GaSb, GaSb at 2.2 Å", "ZnF₂ ends, before relaxing and in one cell of its face, in F, Zn₂F₂ at 1.3 Å, F at 2.6 Å"], "other_endings": [], "bonding": "shortest distance across 2.10 Å (F–Ga, the film's atom first); contacts within 1.17 times their covalent radii and 0.7 Å of both atoms' shortest: Zn–Sb 1.3 per nm² at 2.66 Å", "structure": {"cell_A": [[0.0, 6.11, 0.0], [-12.961, 0.0, 0.0], [0.0, 0.0, 57.6]], "symbols": "Ga Sb Ga Sb Ga Sb Ga Sb Ga Sb Ga Sb Ga Sb Ga Sb Ga Sb Ga Sb Ga Sb Ga Sb Ga Sb Ga Sb Ga Sb Ga Sb Ga Sb Ga Sb Ga Sb Ga Sb Ga Sb Ga Sb Ga Sb Ga Sb Ga Sb Ga Sb Ga Sb Ga Sb Ga Sb Ga Sb Ga Sb Ga Sb Ga Sb F Zn Zn F F F F Zn Zn F F F F Zn Zn F F F F Zn Zn F F F F Zn Zn F F F F Zn Zn F F F F Zn Zn F F F F Zn Zn F F F F Zn Zn F F F F Zn Zn F F F F Zn Zn F F F F Zn Zn F F F F Zn Zn F F F F Zn Zn F F F F Zn Zn F F F F Zn Zn F F F F Zn Zn F F F F Zn Zn F F F F Zn Zn F F F F Zn Zn F F F F Zn Zn F F F F Zn Zn F F F F Zn Zn F F F F Zn Zn F F F", "substrate_atoms": 66, "positions_from_the_learned_potential_A": [[-4.33, 0.46, 7.91], [-6.49, 1.74, 7.13], [-6.48, 3.03, 9.47], [-4.32, 4.57, 9.59], [-8.64, 0.01, 11.74], [-6.48, 1.55, 11.7], [-6.48, 3.05, 13.88], [-8.64, 4.58, 13.88], [-8.64, 0.0, 16.04], [-6.48, 1.53, 16.04], [-6.48, 3.05, 18.2], [-8.64, 4.58, 18.2], [-8.64, 0.0, 20.36], [-6.48, 1.53, 20.36], [-6.48, 3.05, 22.52], [-8.64, 4.58, 22.52], [-8.7, 6.07, 24.75], [-6.53, 1.51, 24.63], [-6.55, 3.03, 26.78], [-8.65, 4.61, 26.97], [-8.44, 0.28, 29.01], [-6.26, 1.73, 28.99], [-0.01, 0.46, 7.91], [-2.17, 1.74, 7.13], [-2.16, 3.03, 9.47], [-12.96, 4.57, 9.59], [-4.32, 0.01, 11.74], [-2.16, 1.55, 11.7], [-2.16, 3.05, 13.88], [-4.32, 4.58, 13.88], [-4.32, 0.0, 16.04], [-2.16, 1.53, 16.04], [-2.16, 3.05, 18.2], [-4.32, 4.58, 18.2], [-4.32, 0.0, 20.36], [-2.16, 1.53, 20.36], [-2.16, 3.05, 22.52], [-4.32, 4.58, 22.52], [-4.32, 0.06, 24.62], [-2.1, 1.5, 24.63], [-2.09, 3.02, 26.78], [-4.32, 4.42, 26.56], [-4.31, 0.32, 28.12], [-2.36, 1.73, 29.0], [-8.65, 0.46, 7.91], [-10.81, 1.74, 7.13], [-10.8, 3.03, 9.47], [-8.64, 4.57, 9.59], [-12.96, 0.01, 11.74], [-10.8, 1.55, 11.7], [-10.8, 3.05, 13.88], [0.0, 4.58, 13.88], [0.0, 0.0, 16.04], [-10.8, 1.53, 16.04], [-10.8, 3.05, 18.2], [0.0, 4.58, 18.2], [0.0, 0.0, 20.36], [-10.8, 1.53, 20.36], [-10.8, 3.05, 22.52], [0.0, 4.58, 22.52], [-12.9, 6.07, 24.75], [-10.8, 1.59, 24.78], [-10.8, 3.01, 27.12], [-12.94, 4.6, 26.98], [-0.18, 0.28, 29.01], [-10.79, 1.58, 29.4], [-10.75, 2.47, 50.47], [-7.54, 2.47, 49.02], [-10.8, 4.0, 49.3], [-8.78, 4.0, 49.15], [-6.35, 4.0, 49.36], [-10.86, 2.47, 47.83], [-7.48, 2.47, 47.06], [-10.78, 2.47, 45.82], [-7.53, 4.0, 45.71], [-5.57, 4.0, 45.72], [-9.49, 4.0, 45.81], [-7.54, 2.47, 44.43], [-10.78, 2.47, 43.74], [-7.54, 2.47, 42.4], [-10.78, 4.0, 42.4], [-8.82, 3.99, 42.39], [-6.26, 4.0, 42.4], [-10.78, 2.47, 41.06], [-7.54, 2.47, 40.37], [-10.78, 2.47, 39.03], [-7.54, 4.0, 39.03], [-5.58, 3.99, 39.03], [-9.5, 4.0, 39.03], [-7.54, 2.47, 37.69], [-10.78, 2.47, 37.0], [-7.52, 2.48, 35.68], [-10.78, 3.96, 35.71], [-8.8, 4.0, 35.57], [-6.24, 4.02, 35.65], [-10.78, 2.49, 34.27], [-7.34, 2.52, 33.64], [-10.78, 2.43, 32.1], [-7.56, 4.01, 32.21], [-5.54, 4.01, 31.94], [-9.54, 4.02, 32.29], [-7.87, 2.44, 31.11], [-4.27, 2.47, 50.47], [-1.06, 2.47, 49.02], [-4.32, 4.0, 49.3], [-2.3, 4.0, 49.15], [-12.83, 4.0, 49.36], [-4.38, 2.47, 47.83], [-1.0, 2.47, 47.06], [-4.3, 2.47, 45.82], [-1.05, 4.0, 45.71], [-12.05, 4.0, 45.72], [-3.01, 4.0, 45.81], [-1.06, 2.47, 44.43], [-4.3, 2.47, 43.74], [-1.06, 2.47, 42.4], [-4.3, 4.0, 42.4], [-2.34, 3.99, 42.39], [-12.74, 4.0, 42.4], [-4.3, 2.47, 41.06], [-1.06, 2.47, 40.37], [-4.3, 2.47, 39.03], [-1.06, 4.0, 39.03], [-12.06, 3.99, 39.03], [-3.02, 4.0, 39.03], [-1.06, 2.47, 37.69], [-4.3, 2.47, 37.0], [-1.08, 2.48, 35.69], [-4.3, 3.99, 35.72], [-2.36, 4.02, 35.64], [-12.76, 4.0, 35.58], [-4.3, 2.49, 34.25], [-1.25, 2.53, 33.64], [-4.3, 2.47, 32.29], [-1.04, 4.01, 32.21], [-12.01, 4.02, 32.28], [-3.06, 4.01, 31.95], [-0.74, 2.44, 31.1], [-10.75, 5.53, 50.47], [-7.54, 5.53, 49.02], [-10.8, 0.94, 49.3], [-8.78, 0.94, 49.15], [-6.35, 0.94, 49.36], [-10.86, 5.53, 47.83], [-7.48, 5.53, 47.06], [-10.78, 5.53, 45.82], [-7.53, 0.94, 45.71], [-5.57, 0.94, 45.72], [-9.49, 0.94, 45.81], [-7.54, 5.53, 44.43], [-10.78, 5.53, 43.74], [-7.54, 5.53, 42.4], [-10.78, 0.95, 42.4], [-8.82, 0.94, 42.39], [-6.26, 0.95, 42.4], [-10.78, 5.53, 41.06], [-7.54, 5.53, 40.37], [-10.78, 5.53, 39.03], [-7.54, 0.95, 39.03], [-5.58, 0.94, 39.03], [-9.5, 0.95, 39.03], [-7.54, 5.53, 37.69], [-10.78, 5.53, 37.0], [-7.54, 5.52, 35.69], [-10.78, 0.98, 35.69], [-8.8, 0.94, 35.54], [-6.24, 0.93, 35.6], [-10.78, 5.51, 34.47], [-7.38, 5.49, 33.53], [-10.78, 5.5, 32.55], [-7.55, 0.97, 32.37], [-5.54, 0.91, 32.08], [-9.52, 0.87, 32.47], [-7.9, 5.56, 30.77], [-4.27, 5.53, 50.47], [-1.06, 5.53, 49.02], [-4.32, 0.94, 49.3], [-2.3, 0.94, 49.15], [-12.83, 0.94, 49.36], [-4.38, 5.53, 47.83], [-1.0, 5.53, 47.06], [-4.3, 5.53, 45.82], [-1.05, 0.94, 45.71], [-12.05, 0.94, 45.72], [-3.01, 0.94, 45.81], [-1.06, 5.53, 44.43], [-4.3, 5.53, 43.74], [-1.06, 5.53, 42.4], [-4.3, 0.95, 42.4], [-2.34, 0.94, 42.39], [-12.74, 0.95, 42.4], [-4.3, 5.53, 41.06], [-1.06, 5.53, 40.37], [-4.3, 5.53, 39.03], [-1.06, 0.95, 39.03], [-12.06, 0.94, 39.03], [-3.02, 0.95, 39.03], [-1.06, 5.53, 37.69], [-4.3, 5.53, 37.0], [-1.05, 5.52, 35.69], [-4.3, 0.95, 35.71], [-2.35, 0.93, 35.59], [-12.76, 0.95, 35.55], [-4.3, 5.51, 34.32], [-1.2, 5.49, 33.53], [-4.3, 5.5, 32.4], [-1.04, 0.97, 32.38], [-12.04, 0.87, 32.47], [-3.05, 0.9, 32.1], [-0.71, 5.56, 30.78]], "relaxed_positions_A": [[-4.33, 0.46, 7.91], [-6.49, 1.74, 7.13], [-6.48, 3.03, 9.47], [-4.32, 4.57, 9.59], [-8.64, 0.01, 11.74], [-6.48, 1.55, 11.7], [-6.48, 3.05, 13.88], [-8.64, 4.58, 13.88], [-8.64, 0.0, 16.04], [-6.48, 1.53, 16.04], [-6.48, 3.05, 18.2], [-8.64, 4.58, 18.2], [-8.64, 0.0, 20.36], [-6.48, 1.53, 20.36], [-6.48, 3.05, 22.52], [-8.64, 4.58, 22.52], [-8.7, 6.06, 24.74], [-6.54, 1.48, 24.63], [-6.52, 3.01, 26.76], [-8.63, 4.58, 26.97], [-8.4, 0.28, 28.95], [-6.23, 1.76, 29.04], [-0.01, 0.46, 7.91], [-2.17, 1.74, 7.13], [-2.16, 3.03, 9.47], [-12.96, 4.57, 9.59], [-4.32, 0.01, 11.74], [-2.16, 1.55, 11.7], [-2.16, 3.05, 13.88], [-4.32, 4.58, 13.88], [-4.32, 0.0, 16.04], [-2.16, 1.53, 16.04], [-2.16, 3.05, 18.2], [-4.32, 4.58, 18.2], [-4.32, 0.0, 20.36], [-2.16, 1.53, 20.36], [-2.16, 3.05, 22.52], [-4.32, 4.58, 22.52], [-4.32, 0.06, 24.61], [-2.1, 1.49, 24.64], [-2.11, 3.01, 26.77], [-4.32, 4.42, 26.58], [-4.32, 0.28, 28.18], [-2.41, 1.76, 29.05], [-8.65, 0.46, 7.91], [-10.81, 1.74, 7.13], [-10.8, 3.03, 9.47], [-8.64, 4.57, 9.59], [-12.96, 0.01, 11.74], [-10.8, 1.55, 11.7], [-10.8, 3.05, 13.88], [0.0, 4.58, 13.88], [0.0, 0.0, 16.04], [-10.8, 1.53, 16.04], [-10.8, 3.05, 18.2], [0.0, 4.58, 18.2], [0.0, 0.0, 20.36], [-10.8, 1.53, 20.36], [-10.8, 3.05, 22.52], [0.0, 4.58, 22.52], [-12.9, 6.06, 24.74], [-10.8, 1.58, 24.78], [-10.8, 3.02, 27.07], [-12.96, 4.58, 26.98], [-0.23, 0.28, 28.95], [-10.79, 1.5, 29.32], [-10.75, 2.49, 50.45], [-7.55, 2.49, 49.0], [-10.8, 4.01, 49.28], [-8.78, 4.01, 49.13], [-6.35, 4.01, 49.34], [-10.86, 2.49, 47.81], [-7.48, 2.49, 47.04], [-10.78, 2.49, 45.8], [-7.53, 4.01, 45.7], [-5.58, 4.01, 45.7], [-9.49, 4.01, 45.79], [-7.54, 2.49, 44.41], [-10.78, 2.49, 43.72], [-7.54, 2.49, 42.38], [-10.78, 4.02, 42.38], [-8.82, 4.01, 42.38], [-6.26, 4.02, 42.38], [-10.78, 2.49, 41.04], [-7.54, 2.49, 40.35], [-10.78, 2.49, 39.01], [-7.54, 4.02, 39.01], [-5.58, 4.01, 39.01], [-9.5, 4.02, 39.01], [-7.54, 2.49, 37.67], [-10.78, 2.49, 36.98], [-7.54, 2.5, 35.62], [-10.78, 3.98, 35.66], [-8.79, 4.03, 35.62], [-6.24, 4.03, 35.67], [-10.79, 2.52, 34.32], [-7.35, 2.55, 33.62], [-10.77, 2.5, 31.78], [-7.59, 4.06, 32.2], [-5.56, 4.05, 31.98], [-9.56, 4.07, 32.32], [-7.94, 2.52, 31.09], [-4.27, 2.49, 50.45], [-1.07, 2.49, 49.0], [-4.32, 4.01, 49.28], [-2.3, 4.01, 49.13], [-12.83, 4.01, 49.34], [-4.38, 2.49, 47.81], [-1.0, 2.49, 47.04], [-4.3, 2.49, 45.8], [-1.05, 4.01, 45.7], [-12.06, 4.01, 45.7], [-3.01, 4.01, 45.79], [-1.06, 2.49, 44.41], [-4.3, 2.49, 43.72], [-1.06, 2.49, 42.38], [-4.3, 4.02, 42.38], [-2.34, 4.01, 42.38], [-12.74, 4.02, 42.38], [-4.3, 2.49, 41.04], [-1.06, 2.49, 40.35], [-4.3, 2.49, 39.01], [-1.06, 4.02, 39.01], [-12.06, 4.01, 39.01], [-3.02, 4.02, 39.01], [-1.06, 2.49, 37.67], [-4.3, 2.49, 36.98], [-1.07, 2.5, 35.63], [-4.3, 4.0, 35.67], [-2.36, 4.03, 35.67], [-12.77, 4.03, 35.63], [-4.3, 2.51, 34.21], [-1.24, 2.55, 33.62], [-4.3, 2.49, 32.19], [-1.01, 4.06, 32.2], [-11.99, 4.07, 32.29], [-3.04, 4.05, 31.99], [-0.68, 2.52, 31.09], [-10.75, 5.54, 50.45], [-7.55, 5.54, 49.0], [-10.8, 0.96, 49.28], [-8.78, 0.96, 49.13], [-6.35, 0.96, 49.34], [-10.86, 5.54, 47.81], [-7.48, 5.54, 47.04], [-10.78, 5.54, 45.8], [-7.53, 0.96, 45.7], [-5.58, 0.96, 45.7], [-9.49, 0.96, 45.79], [-7.54, 5.54, 44.41], [-10.78, 5.54, 43.72], [-7.54, 5.54, 42.38], [-10.78, 0.96, 42.38], [-8.82, 0.95, 42.38], [-6.26, 0.96, 42.38], [-10.78, 5.54, 41.04], [-7.54, 5.54, 40.35], [-10.78, 5.54, 39.01], [-7.54, 0.96, 39.01], [-5.58, 0.95, 39.01], [-9.5, 0.96, 39.01], [-7.54, 5.54, 37.67], [-10.78, 5.54, 36.98], [-7.54, 5.55, 35.63], [-10.78, 1.01, 35.62], [-8.79, 0.96, 35.6], [-6.24, 0.96, 35.64], [-10.79, 5.53, 34.44], [-7.41, 5.54, 33.55], [-10.78, 5.58, 32.51], [-7.58, 1.01, 32.29], [-5.56, 0.93, 32.13], [-9.54, 0.97, 32.5], [-7.86, 5.61, 30.84], [-4.27, 5.54, 50.45], [-1.07, 5.54, 49.0], [-4.32, 0.96, 49.28], [-2.3, 0.96, 49.13], [-12.83, 0.96, 49.34], [-4.38, 5.54, 47.81], [-1.0, 5.54, 47.04], [-4.3, 5.54, 45.8], [-1.05, 0.96, 45.7], [-12.06, 0.96, 45.7], [-3.01, 0.96, 45.79], [-1.06, 5.54, 44.41], [-4.3, 5.54, 43.72], [-1.06, 5.54, 42.38], [-4.3, 0.96, 42.38], [-2.34, 0.95, 42.38], [-12.74, 0.96, 42.38], [-4.3, 5.54, 41.04], [-1.06, 5.54, 40.35], [-4.3, 5.54, 39.01], [-1.06, 0.96, 39.01], [-12.06, 0.95, 39.01], [-3.02, 0.96, 39.01], [-1.06, 5.54, 37.67], [-4.3, 5.54, 36.98], [-1.07, 5.55, 35.63], [-4.3, 0.98, 35.65], [-2.36, 0.96, 35.63], [-12.77, 0.96, 35.61], [-4.31, 5.53, 34.31], [-1.18, 5.54, 33.55], [-4.3, 5.53, 32.38], [-1.02, 1.01, 32.29], [-12.02, 0.97, 32.49], [-3.04, 0.92, 32.15], [-0.76, 5.61, 30.83]], "largest_force_eV_per_A": 0.06}, "run_times": ["structure search with the learned potential PET-MAD and D3 (210 atoms): 737 s on 16 vCPUs (AMD EPYC).", "r²SCAN+rVV10 potentials and edges of a bulk crystal in our DFT code, 2 runs (2 to 6 atoms): 4 to 5 s each on 16 vCPUs (AMD EPYC).", "HSE06 band edges of a bulk crystal in our DFT code, 2 runs (2 to 6 atoms): 7 to 8 s each on 16 vCPUs (AMD EPYC).", "r²SCAN+rVV10 relaxation of a slab in our DFT code, 3 runs (66 to 210 atoms): 51 to 1,218 s each on 16 vCPUs (AMD EPYC, Intel Xeon).", "r²SCAN+rVV10 single point of a slab in our DFT code, 3 runs (66 to 210 atoms): 42 to 359 s each on 16 vCPUs (AMD EPYC)."]}